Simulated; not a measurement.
{"series": "Paramagnetic pairs with a vacancy of N in wurtzite AlN, at the charge -2", "what_changes": "its partner (a small v is a vacancy)", "about": "These values are gathered from the members' own records, and the series may have further members that aren't given here. A pair of members is compared in the methods that have both. The methods disagree on it if two put it in opposite orders, each by more than any stated margin, and it's otherwise too close to tell if one is within that margin. Signs are counted likewise. A percentage is null where the mean size is within the margin. Agreement between methods doesn't show that they're right.", "quantities": [{"quantity": "the principal hyperfine coupling of ²⁷Al, for the shell and along the axis where it's largest in HSE06, in MHz", "methods_and_checks": ["These are calculated by DFT in VASP, in HSE06, a dielectric-dependent PBE0, r²SCAN and PBEsol, all at HSE06's static structure, with no spin–orbit coupling. Even in the hybrids, a small isotropic part can be off by tens of per cent or more for that reason, as each record's tests on radicals show. Each cell has one k-point. For the same spin density a coupling goes as 1/S. Against measured couplings, HSE06's median error in size was 7% for nuclei other than transition-metal guests' own, which passed our check, and 39% for those, which missed it: d³ and d⁵ ions were too small, and the d⁷ and d⁸ ions of Co, Ni and Cu too large."], "members": [{"member": "Ga_Al, S = 1/2", "HSE06": 377.0, "DD-PBE0": 377.0, "r²SCAN": 352.0, "PBEsol": 365.0}, {"member": "Li_Al, S = 1/2", "HSE06": 513.0, "DD-PBE0": 512.0, "r²SCAN": 536.0, "PBEsol": 457.0}, {"member": "Sc_Al, S = 1/2", "HSE06": 368.0, "DD-PBE0": 367.0, "r²SCAN": 373.0, "PBEsol": 338.0}, {"member": "Y_Al, S = 1/2", "HSE06": 336.0, "DD-PBE0": 335.0, "r²SCAN": 343.0, "PBEsol": 306.0}], "agreement": {"margin": 1.0, "all methods": {"on_each_member's_sign": {"agree": 4, "disagree": 0}, "on_each_pair's_order": {"agree": 5, "disagree": 1}}, "DD-PBE0 against HSE06": {"on_each_member's_sign": {"agree": 4, "disagree": 0}, "on_each_pair's_order": {"agree": 6, "disagree": 0}, "mean_difference": -0.75, "mean_absolute_difference_as_percent_of_the_mean_size": 0.2, "mean_absolute_difference_in_changes_between_members_as_percent_of_their_mean_size": 0.6}, "r²SCAN against HSE06": {"on_each_member's_sign": {"agree": 4, "disagree": 0}, "on_each_pair's_order": {"agree": 5, "disagree": 1}, "mean_difference": 2.5, "mean_absolute_difference_as_percent_of_the_mean_size": 3.8, "mean_absolute_difference_in_changes_between_members_as_percent_of_their_mean_size": 27.0}, "PBEsol against HSE06": {"on_each_member's_sign": {"agree": 4, "disagree": 0}, "on_each_pair's_order": {"agree": 6, "disagree": 0}, "mean_difference": -32.0, "mean_absolute_difference_as_percent_of_the_mean_size": 8.0, "mean_absolute_difference_in_changes_between_members_as_percent_of_their_mean_size": 24.4}}}, {"quantity": "the principal hyperfine coupling of ¹⁴N, for the shell and along the axis where it's largest in HSE06, in MHz", "methods_and_checks": ["These are calculated by DFT in VASP, in HSE06, a dielectric-dependent PBE0, r²SCAN and PBEsol, all at HSE06's static structure, with no spin–orbit coupling. Even in the hybrids, a small isotropic part can be off by tens of per cent or more for that reason, as each record's tests on radicals show. Each cell has one k-point. For the same spin density a coupling goes as 1/S. Against measured couplings, HSE06's median error in size was 7% for nuclei other than transition-metal guests' own, which passed our check, and 39% for those, which missed it: d³ and d⁵ ions were too small, and the d⁷ and d⁸ ions of Co, Ni and Cu too large."], "members": [{"member": "Ga_Al, S = 1/2", "HSE06": 30.8, "DD-PBE0": 30.8, "r²SCAN": 32.8, "PBEsol": 29.7}, {"member": "Li_Al, S = 1/2", "HSE06": 28.7, "DD-PBE0": 28.7, "r²SCAN": 30.7, "PBEsol": 25.8}, {"member": "Sc_Al, S = 1/2", "HSE06": 30.8, "DD-PBE0": 30.8, "r²SCAN": 33.6, "PBEsol": 29.4}, {"member": "Y_Al, S = 1/2", "HSE06": 38.2, "DD-PBE0": 38.2, "r²SCAN": 40.7, "PBEsol": 36.1}], "agreement": {"margin": 1.0, "all methods": {"on_each_member's_sign": {"agree": 4, "disagree": 0}, "on_each_pair's_order": {"agree": 5, "disagree": 0, "too_close_to_tell": 1}}, "DD-PBE0 against HSE06": {"on_each_member's_sign": {"agree": 4, "disagree": 0}, "on_each_pair's_order": {"agree": 5, "disagree": 0, "too_close_to_tell": 1}, "mean_difference": 0.0, "mean_absolute_difference_as_percent_of_the_mean_size": 0.0, "mean_absolute_difference_in_changes_between_members_as_percent_of_their_mean_size": 0.0}, "r²SCAN against HSE06": {"on_each_member's_sign": {"agree": 4, "disagree": 0}, "on_each_pair's_order": {"agree": 5, "disagree": 0, "too_close_to_tell": 1}, "mean_difference": 2.32, "mean_absolute_difference_as_percent_of_the_mean_size": 7.2, "mean_absolute_difference_in_changes_between_members_as_percent_of_their_mean_size": 10.2}, "PBEsol against HSE06": {"on_each_member's_sign": {"agree": 4, "disagree": 0}, "on_each_pair's_order": {"agree": 5, "disagree": 0, "too_close_to_tell": 1}, "mean_difference": -1.88, "mean_absolute_difference_as_percent_of_the_mean_size": 5.8, "mean_absolute_difference_in_changes_between_members_as_percent_of_their_mean_size": 21.4}}}]}